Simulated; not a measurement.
{"formula": "FrPaZrTe5", "space_group": "Pmma", "property": "Bader charges", "method": {"name": "r²SCAN+rVV10, with Bader's analysis of the density", "program": "our DFT code", "known_error": "In our tests on over 100 crystals, our DFT code's and VASP's mean charges of an element differed by 0.01 e in the median, and by about 0.3 e at most, in perchlorates, where our DFT code's match a calculation with all the electrons."}, "notes": ["Sites are numbered by element in the order of the structure's list, and are given only where an element's atoms differ by 0.05 e or more.", "A Bader charge is not an oxidation state: in a salt it's usually smaller, and in an alloy it also counts how the atoms share the space.", "Our own script averages the atoms' charges, and gives any maximum of the density on a bond between two like atoms of a non-metal or metalloid to those atoms.", "Electrons between the atoms, as in an electride, count as an atom's unless the density has a maximum there.", "The values leave out spin–orbit coupling.", "The remaining notes are on the crystal's structure and ground state.", "Nearly all the compounds of Fr from which the hull is built are copies of like elements' compounds, so a missing competing phase is likelier than usual.", "Few compounds of Pa have been made, so a missing competing phase is likelier than usual.", "A partly filled 5f shell has several states in r²SCAN, and a calculation can end in one that is up to 0.1 eV per atom above the lowest, with another gap and another ranking of the magnetic orders.", "DFT can miss strong correlation in the 5f bands of protactinium, so the real states at the Fermi level may be quite different.", "r²SCAN+rVV10 can give a metal moments that are too large, or that the real one lacks, and can choose the wrong order."], "caution": "The crystal's structure or ground state is in some doubt; see the notes after the results.", "structure": {"cell": {"a": 6.37, "b": 8.374, "c": 10.566}, "sites": [["Fr", "2e", 0.25, 0, 0.2132], ["Pa", "2f", 0.25, 0.5, 0.6611], ["Zr", "2b", 0, 0.5, 0], ["Te", "2f", 0.25, 0.5, 0.2299], ["Te", "4h", 0, 0.255, 0.5], ["Te", "4k", 0.25, 0.2506, 0.8776]], "relaxed_in": "r²SCAN+rVV10", "starting_structure": "a guess, made by putting other elements into another crystal's structure, with its cell estimated from like compounds, by learned potentials and a fit to DFT's volumes"}, "values": {"mean_charges_e": {"Fr": 0.79, "Pa": 1.86, "Zr": 1.57, "Te": -0.84}, "charges_of_unlike_sites_e": {"Te1": -0.98, "Te2": -0.63, "Te3": -0.99}, "mean_basin_volumes_Å3": {"Fr": 41.5, "Pa": 22.1, "Zr": 15.1, "Te": 40.5}}, "ground_state": {"method": "r²SCAN+rVV10", "program": "our DFT code", "energy_above_hull_meV_per_atom": 0, "magnetic_order": "antiferromagnetic"}, "notes_on_the_results": {"notes": ["The remaining notes are on the crystal's structure and ground state.", "The ground state's moments on protactinium are the spins alone, without the orbital moments that spin–orbit coupling brings. The real moments on protactinium, and their order, may be quite different, or they may vanish.", "In its magnetic order, a distortion strains the crystal by up to 0.8% and shifts atoms by up to 0.05 Å, which is averaged out in the structure that is given.", "The ground state's bands, in r²SCAN+rVV10, touch or overlap only slightly, and that functional can close a real gap.", "Spin–orbit coupling takes the ground state's density of states at the Fermi level from 0.19 to 0.11 per eV per atom."]}, "run_times": {"this_property": ["Our DFT code, r²SCAN+rVV10 single point with Bader charges (32 atoms, 36 k-points, spin-polarised): 5.2 min on 16 vCPUs (Intel Xeon)."]}}